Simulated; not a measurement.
{"series": "Ordered monolayers: R–OH → RO* + H*; bare monoclinic HfO₂(001); 3.79 molecules per nm²", "what_changes": "the tail", "about": "These values are gathered from the members' own records, and the series may have further members that aren't given here. A pair of members is compared in the methods that have both. The methods disagree on it if two put it in opposite orders, each by more than any stated margin, and it's otherwise too close to tell if one is within that margin. Signs are counted likewise. A percentage is null where the mean size is within the margin. Agreement between methods doesn't show that they're right.", "quantities": [{"quantity": "the energy of the equation, per molecule, in eV", "methods_and_checks": ["Plane-wave PAW DFT in VASP 6.6.1, at 0 K with no vibrations. rev-vdW-DF2 relaxed the structures, and r²SCAN+rVV10, optB88-vdW and BEEF-vdW are single points on those. These calculations missed our marks against measured monolayers, as their changes of work function are off by 69 to 87%, mostly too negative, and their energies are unchecked. A second, harder search of 55 random layers found a packing over 0.1 eV lower for 3 of them, by up to 0.3 eV (16%). It moved their changes of work function, which depend strongly on the packing, by about 0.14 eV (12%) on average, and by up to 1.6 eV."], "members": [{"member": "R = butyl", "rev-vdW-DF2": -2.3, "r²SCAN+rVV10": -2.56, "optB88-vdW": -2.51, "BEEF-vdW": -1.66}, {"member": "R = octyl", "rev-vdW-DF2": -2.62, "r²SCAN+rVV10": -2.86, "optB88-vdW": -2.96, "BEEF-vdW": -1.97}, {"member": "R = 1H,1H,2H,2H-perfluorodecyl", "rev-vdW-DF2": -2.63, "r²SCAN+rVV10": -3.05, "optB88-vdW": -3.21, "BEEF-vdW": -2.31}, {"member": "R = dodecyl", "rev-vdW-DF2": -2.95, "r²SCAN+rVV10": -3.19, "optB88-vdW": -3.43, "BEEF-vdW": -2.22}, {"member": "R = octadecyl", "rev-vdW-DF2": -3.49, "r²SCAN+rVV10": -3.75, "optB88-vdW": -4.18, "BEEF-vdW": -2.68}], "agreement": {"margin": 0.1, "all methods": {"on_each_member's_sign": {"agree": 5, "disagree": 0}, "on_each_pair's_order": {"agree": 8, "disagree": 0, "too_close_to_tell": 2}}, "r²SCAN+rVV10 against rev-vdW-DF2": {"on_each_member's_sign": {"agree": 5, "disagree": 0}, "on_each_pair's_order": {"agree": 9, "disagree": 0, "too_close_to_tell": 1}, "mean_difference": -0.284, "mean_absolute_difference_as_percent_of_the_mean_size": 10.2, "mean_absolute_difference_in_changes_between_members_as_percent_of_their_mean_size": 14.0}, "optB88-vdW against rev-vdW-DF2": {"on_each_member's_sign": {"agree": 5, "disagree": 0}, "on_each_pair's_order": {"agree": 9, "disagree": 0, "too_close_to_tell": 1}, "mean_difference": -0.46, "mean_absolute_difference_as_percent_of_the_mean_size": 16.4, "mean_absolute_difference_in_changes_between_members_as_percent_of_their_mean_size": 44.3}, "BEEF-vdW against rev-vdW-DF2": {"on_each_member's_sign": {"agree": 5, "disagree": 0}, "on_each_pair's_order": {"agree": 8, "disagree": 0, "too_close_to_tell": 2}, "mean_difference": 0.63, "mean_absolute_difference_as_percent_of_the_mean_size": 22.5, "mean_absolute_difference_in_changes_between_members_as_percent_of_their_mean_size": 39.5}}}, {"quantity": "the change of work function, in eV", "methods_and_checks": ["Plane-wave PAW DFT in VASP 6.6.1, at 0 K with no vibrations. rev-vdW-DF2 relaxed the structures, and r²SCAN+rVV10, optB88-vdW and BEEF-vdW are single points on those. These calculations missed our marks against measured monolayers, as their changes of work function are off by 69 to 87%, mostly too negative, and their energies are unchecked. A second, harder search of 55 random layers found a packing over 0.1 eV lower for 3 of them, by up to 0.3 eV (16%). It moved their changes of work function, which depend strongly on the packing, by about 0.14 eV (12%) on average, and by up to 1.6 eV."], "members": [{"member": "R = butyl", "rev-vdW-DF2": -1.8, "r²SCAN+rVV10": -1.8, "optB88-vdW": -1.8, "BEEF-vdW": -1.75}, {"member": "R = octyl", "rev-vdW-DF2": -1.73, "r²SCAN+rVV10": -1.73, "optB88-vdW": -1.73, "BEEF-vdW": -1.68}, {"member": "R = 1H,1H,2H,2H-perfluorodecyl", "rev-vdW-DF2": 0.2, "r²SCAN+rVV10": 0.23, "optB88-vdW": 0.2, "BEEF-vdW": 0.27}, {"member": "R = dodecyl", "rev-vdW-DF2": -1.86, "r²SCAN+rVV10": -1.85, "optB88-vdW": -1.86, "BEEF-vdW": -1.82}, {"member": "R = octadecyl", "rev-vdW-DF2": -1.68, "r²SCAN+rVV10": -1.67, "optB88-vdW": -1.68, "BEEF-vdW": -1.63}], "agreement": {"margin": 0.3, "all methods": {"on_each_member's_sign": {"agree": 4, "disagree": 0, "too_close_to_tell": 1}, "on_each_pair's_order": {"agree": 4, "disagree": 0, "too_close_to_tell": 6}}, "r²SCAN+rVV10 against rev-vdW-DF2": {"on_each_member's_sign": {"agree": 4, "disagree": 0, "too_close_to_tell": 1}, "on_each_pair's_order": {"agree": 4, "disagree": 0, "too_close_to_tell": 6}, "mean_difference": 0.01, "mean_absolute_difference_as_percent_of_the_mean_size": 0.7, "mean_absolute_difference_in_changes_between_members_as_percent_of_their_mean_size": 1.7}, "optB88-vdW against rev-vdW-DF2": {"on_each_member's_sign": {"agree": 4, "disagree": 0, "too_close_to_tell": 1}, "on_each_pair's_order": {"agree": 4, "disagree": 0, "too_close_to_tell": 6}, "mean_difference": 0.0, "mean_absolute_difference_as_percent_of_the_mean_size": 0.0, "mean_absolute_difference_in_changes_between_members_as_percent_of_their_mean_size": 0.0}, "BEEF-vdW against rev-vdW-DF2": {"on_each_member's_sign": {"agree": 4, "disagree": 0, "too_close_to_tell": 1}, "on_each_pair's_order": {"agree": 4, "disagree": 0, "too_close_to_tell": 6}, "mean_difference": 0.052, "mean_absolute_difference_as_percent_of_the_mean_size": 3.6, "mean_absolute_difference_in_changes_between_members_as_percent_of_their_mean_size": 1.4}}}]}